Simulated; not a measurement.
{"formula": "Ca2Pt9Al16", "space_group": "Immm", "property": "orbital make-up of the electronic states", "method": {"name": "r²SCAN, with Löwdin's projections of the states", "program": "our DFT code", "known_error": "In our tests on 61 crystals, our DFT code and VASP agreed within 0.05 eV on a centre and 1 point on a share nine times in ten, but another choice of orbitals often changes a share by 10 to 60% of itself, and typically moves a centre by 0.1 eV, or by 0.3 for an early metal's d and 0.7 for a metal's p."}, "notes": ["Our DFT code projects the states on free atoms' orbitals, made orthogonal by Löwdin's method, and our own script averages over energy, so counts and shares are approximate.", "A shell's centre is the mean energy of the middle 80% of its filled states, over all its element's atoms, and its marks are the means around their 10% and 90% points. Its count includes its share of the bonds, so a formally empty shell has one too.", "Energies are from the Fermi level, and states are counted down to −12 eV, or −17 for Al 3p. A shell may have gaps between its marks, so its centre is a mean and needn't be a level. Weight in a distant band can pull a mark far out, and the centre too.", "Densities of states are of both spins, and are converged to about 5%, except beside narrow peaks and in dips. Those at the Fermi level are averaged over about 0.1 eV, so beside a steep edge they take in its tail.", "The rest of the states lies in shells that aren't named, such as most elements' outer s, or in no orbital, as between the atoms. Most metals' empty p shells aren't projected on, so their neighbours' counts and shares take in part of that weight.", "The empty d shell of Ca is projected on for the shares, and not for the counts.", "The d shell of Ca is wide enough to take in part of the neighbours' states, so its weight at the Fermi level can be too high.", "These states are calculated without spin–orbit coupling, which would split Pt 5d."], "values": {"filled_shells": {"Pt 5d": {"electrons_per_atom": 9.1, "centre_eV": -4.42, "lower_mark_eV": -6.1, "upper_mark_eV": -2.7}, "Al 3p": {"electrons_per_atom": 2.2, "centre_eV": -4.11, "lower_mark_eV": -8.3, "upper_mark_eV": -0.7}}, "states_at_the_fermi_level_per_eV_per_atom": 0.31, "mean_states_per_eV_per_atom_in_ranges_from_the_fermi_level": {"−1.5 to 0 eV": 0.35, "−0.3 to 0 eV": 0.3, "0 to 0.3 eV": 0.28, "0 to 1.5 eV": 0.24}, "shares_at_the_fermi_level_percent": {"Al 3p": 53, "Pt 5d": 18, "Ca 3d": 9, "the rest": 20}, "states_at_the_fermi_level_per_eV_per_atom_of_its_element": {"Ca 3d": 0.4, "Pt 5d": 0.17, "Al 3p": 0.28}}, "structure": {"cell": {"a": 4.145, "b": 11.884, "c": 18.316}, "sites": [["Ca", "4i", 0, 0, 0.2289], ["Pt", "2a", 0, 0, 0], ["Pt", "4h", 0, 0.251, 0.5], ["Pt", "4j", 0.5, 0, 0.377], ["Pt", "8l", 0, 0.3133, 0.3408], ["Al", "4g", 0, 0.3845, 0], ["Al", "4j", 0.5, 0, 0.0871], ["Al", "8l", 0, 0.1183, 0.3921], ["Al", "8l", 0, 0.1698, 0.0805], ["Al", "8l", 0, 0.308, 0.2052]], "relaxed_in": "r²SCAN", "starting_structure": "a guess, made by putting other elements into another crystal's structure, and relaxing or resizing it with learned potentials"}, "ground_state": {"method": "r²SCAN", "program": "our DFT code", "energy_above_hull_meV_per_atom": 6, "magnetic_order": "none"}, "notes_on_the_results": {"notes": ["Within 1.5 eV of the Fermi level the density of states, per eV and atom and averaged over about 0.1 eV, is highest (0.39) at the lower end of that range. Within 1.5 eV of the Fermi level it is lowest (0.15) at +1.45 eV."]}, "run_times": {"this_property": ["Our DFT code, r²SCAN single point with density of states, 2 runs (27 atoms, 9×9×9 k-mesh, 17×17×17 k-mesh for the density of states): 6.3 to 6.6 min each on 16 vCPUs.", "Of these, the runs added for the analysis of the shells (methods run: r²SCAN) used 1.8 vCPU-hours.", "Of these, the runs added for the analysis of the Fermi level (methods run: r²SCAN) used 1.7 vCPU-hours.", "A calculation may also rest on runs that weren't added for it."]}}